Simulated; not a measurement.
{"property": "nucleation of a metal on a surface: a small cluster", "metal": "Cu", "atoms": 3, "substrate": "Si(100)-(2×1), with one F on each dimer atom", "series": ["Cu clusters on Si(100)-(2×1), with one F on each dimer atom, by the number of atoms", "Clusters of 3 atoms on Si(100)-(2×1), with one F on each dimer atom, by the metal", "Clusters of 3 Cu atoms, by the substrate"], "slab": "The slab was cut from the bulk crystal, with 7 atomic layers and an H-capped back. The lowest 2 layers and their H are held. Its cell has 80 atoms.", "method": "Plane-wave PAW DFT, with a dipole correction, a 2×2 k-mesh shifted off Γ and 0.03 eV of Gaussian smearing, from which the energies are extrapolated to none. r²SCAN+rVV10 (cutoff 570 eV) chose the structures. PBEsol (510 eV) and rev-vdW-DF2 (510 eV) relaxed those again wherever they give a value, with no wider search. All are on r²SCAN+rVV10's lattice. In the DFT code each final energy had a search for lower electronic states with collinear spins, which doesn't try every magnetic order. There is no spin–orbit, zero-point or thermal term, and no vibrations were calculated. The free atom is in each method's lowest state, which needn't be the real atom's.", "search": "The learned potentials PET-MAD-S v1.6.0 and PET-OMat-S v1.0.0 (with D3) and a third one relaxed 594 random, grown and altered starts, some of them as deep as the lone adatom, and any that split or came within 4.3 Å of its periodic image was dropped. r²SCAN+rVV10 at 450 eV on a 1×1 k-mesh shifted off Γ began to relax 13 of their low structures, and went on with 4, of which 1 had the full settings. A potential also chose some of the relaxations' steps, but every structure here ends on DFT's own forces (at most 0.06 eV/Å, or 0.08 in the other relaxed methods).", "definitions": "On the learned potentials most of this metal's clusters break bonds of this surface, so flat and heaped ones aren't compared. The energies are of the lowest structure that was met by relaxing clusters onto the surface, and include any reaction, so the binding against free atoms is only a lower bound. A positive binding is a gain.", "known_errors": "This method missed our own marks against measurements. In r²SCAN+rVV10, dimers' binding on metals had a median error of 47% (0.09 eV; always guessing the measured median gives 34%), too strong in 6 of 14, with the right sign in 10 of 11 changes over 0.1 eV. Lone atoms' binding, nearly all on metals, had a median error of 26% (0.53 eV; always guessing the measured median gives 15%), too strong in 21 of 26, with the right sign in 48 of 62 changes over 0.1 eV. Whether the flat cluster of six is the lower gave the observed wetting in 50 of 59 pairs, and wrongly said 'wets' in 9 and 'does not wet' in 0, while guessing that metals alone are wetted gets 50. No nitride, silica or passivated face was among these. A search of twice the effort from another seed, on 5 random pairs of this sort, ended over 0.1 eV lower for 3 of 10 structures and as much higher for 1 (by at most 0.6 eV, or 4% of that one's binding against free atoms).", "doubts": ["Some of these results are doubtful; see the notes after them."], "energies_eV": {"binding per atom, against lone adatoms": {"r²SCAN+rVV10": 0.51, "PBEsol": 0.24, "rev-vdW-DF2": 0.57}, "energy per atom over the bulk metal": {"r²SCAN+rVV10": 1.24, "PBEsol": 1.14, "rev-vdW-DF2": 1.17}, "binding per atom, against free atoms": {"r²SCAN+rVV10": 2.89, "PBEsol": 2.93, "rev-vdW-DF2": 2.43}}, "agreement_on_the_sign": {"binding per atom, against lone adatoms": "all 3 methods agree"}, "structures_in_r²SCAN+rVV10": {"surface_cell_ang": [[10.87, 0.0], [0.0, 10.87]], "lowest": {"shape": "planar", "distances_between_neighbours_ang": [2.33, 2.38], "each_atom's_nearest_in_the_slab_ang": ["Si 2.33, Si 2.36, Si 2.37, Si 2.39, Si 2.40, Si 2.61", "Si 2.29, Si 2.29, Si 2.39", "F 2.12, Si 2.26"], "heights_over_the_clean_slab's_highest_atom_but_H_ang": [-1.45, -1.43, -0.11], "slab_bonds_parted": {"Si–Si": 2}, "largest_move_of_a_slab_atom_but_H_ang": 2.87, "atoms'_Hirshfeld_moments_muB": [0.1, 0.1, 0.1], "moment_of_the_cell_muB": 1.0, "highest_filled_and_lowest_empty_level_on_the_mesh_from_the_vacuum_eV": [-5.43, -5.22], "binding_within_the_cluster_lifted_off_and_frozen_eV": 3.55, "binding_of_that_frozen_cluster_to_the_slab_eV": 5.13, "distance_to_its_periodic_image_ang": 8.0, "atoms_from_its_middle_ang": ["Cu 0.71 1.87 -0.46", "Cu 0.49 -0.49 -0.43", "Cu -1.20 -1.38 0.89"], "nearest_slab_atoms_ang": ["F -2.20 -3.25 0.99", "Si -0.76 0.82 1.11", "Si -0.65 -2.08 -1.63", "Si 2.10 0.51 -1.72", "Si 1.15 4.19 -0.44", "Si 3.02 2.36 -0.51", "Si -0.75 3.34 -1.68", "Si -2.57 -3.01 -0.63", "Si 0.67 1.91 -3.07", "Si -2.19 2.02 -0.32", "F 3.54 2.00 0.97", "F 0.85 4.74 1.03", "F -0.51 1.49 2.55", "Si -4.27 -1.28 -0.56"]}}, "lone_adatom": {"binding_against_the_free_atom_eV": {"r²SCAN+rVV10": 2.39, "PBEsol": 2.69, "rev-vdW-DF2": 1.86}, "in_r²SCAN+rVV10": {"each_atom's_nearest_in_the_slab_ang": ["Si 2.38, Si 2.38, Si 2.38, Si 2.38, Si 2.40, Si 2.49"], "heights_over_the_clean_slab's_highest_atom_but_H_ang": [-3.05], "largest_move_of_a_slab_atom_but_H_ang": 0.1, "bader_charge_e": -0.01, "atoms'_Hirshfeld_moments_muB": [0.0], "moment_of_the_cell_muB": 0.0, "work_function_eV": 5.38}}, "free_atom's_unpaired_electrons": {"r²SCAN+rVV10": 1.0, "PBEsol": 1.0, "rev-vdW-DF2": 1.0, "HSE06+D3(BJ)": 1.0}, "bulk_metal_cohesive_energy_eV": {"r²SCAN+rVV10": 4.14, "PBEsol": 4.08, "rev-vdW-DF2": 3.6}, "clean_slab_in_r²SCAN+rVV10": {"band_edges_from_the_vacuum_on_a_2x2_mesh_through_Gamma_eV": [-6.68, -5.48]}, "other_runs": "Those of the lone adatom, the clean slab and the other references are in this pair's record of two atoms, and each smaller cluster's in its own.", "notes_on_the_results": {"doubts": ["The lone adatom lies 3.0 Å below the slab's highest atom but H, and so in the surface or a hollow of it.", "An atom of the lowest cluster of 2 lies 1.4 Å below the slab's highest atom but H, and so in the surface or a hollow of it.", "An atom of the lowest cluster lies 1.4 Å below the slab's highest atom but H, and so in the surface or a hollow of it.", "In r²SCAN+rVV10 the lone adatom has sunk into the surface, while 3 of the 3 atoms of the cluster that the energies use lie over 1.5 Å higher. So its bindings against lone adatoms include the cost of bringing those up, and don't say how atoms bind when they meet on top of the surface.", "On the learned potentials, bonds of the slab parted under 88% of the clusters of four that were let down on it. Such structures are many, so a lower one may well have been missed, for the lone adatom too."]}, "run_times": ["relaxations with a learned potential, and not DFT, 2 runs (83 atoms): 8 to 13 s each on one shared H100.", "search for a cluster's structures on the learned potential PET-MAD-S v1.6.0 (83 atoms): 1,038 s on 8 vCPUs (AMD EPYC).", "search for a cluster's structures on the learned potential PET-OMat-S v1.0.0 (83 atoms): 942 s on 8 vCPUs (AMD EPYC).", "r²SCAN+rVV10 points of a first look at a cluster, in the DFT code, 5 runs (83 atoms): 80 to 149 s each on 8 vCPUs (AMD EPYC 9755).", "r²SCAN+rVV10 points of a first look at a cluster (first steps chosen on PET-MAD-S v1.6.0, corrected to them), in the DFT code, 4 runs (83 atoms): 84 to 132 s each on 8 vCPUs (AMD EPYC, AMD EPYC 9755).", "r²SCAN+rVV10 points of a first look at a cluster (first steps chosen on PET-OMat-S v1.0.0, corrected to them), in the DFT code, 4 runs (83 atoms): 81 to 203 s each on 8 vCPUs (AMD EPYC, AMD EPYC 9755).", "r²SCAN+rVV10 points that relax a cluster (first steps chosen on PET-MAD-S v1.6.0, corrected to them), in the DFT code, 2 runs (83 atoms): 69 to 77 s each on 8 vCPUs (AMD EPYC 9755).", "r²SCAN+rVV10 points that relax a cluster (first steps chosen on PET-OMat-S v1.0.0, corrected to them), in the DFT code, 2 runs (83 atoms): 82 to 239 s each on 8 vCPUs (AMD EPYC 9755).", "r²SCAN+rVV10 points that relax a cluster, with the search for lower states (first steps chosen on PET-MAD-S v1.6.0, corrected to them), in the DFT code (83 atoms): 1,053 s on 16 vCPUs (Intel Xeon).", "search for a cluster's structures at the lone adatom's depth, on the learned potential PET-MAD-S v1.6.0 (83 atoms): 163 s on 16 vCPUs (AMD EPYC).", "search for a cluster's structures at the lone adatom's depth, on the learned potential PET-OMat-S v1.0.0 (83 atoms): 102 s on 16 vCPUs (Intel Xeon).", "PBEsol points that relax a cluster, with the search for lower states (first steps chosen on PET-MAD-S v1.6.0, corrected to them), in the DFT code (83 atoms): 103 s on 16 vCPUs (AMD EPYC).", "rev-vdW-DF2 points that relax a cluster, with the search for lower states (first steps chosen on PET-MAD-S v1.6.0, corrected to them), in the DFT code (83 atoms): 124 s on 16 vCPUs (AMD EPYC).", "r²SCAN+rVV10 single points of a cluster lifted off its slab, with the search for lower states, in the DFT code (3 atoms): 99 s on 8 vCPUs (AMD EPYC 9755)."]}